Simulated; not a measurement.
{"film": "amorphous In–Ga–Zn oxide (In:Ga:Zn = 2:1:2)", "defect": "an oxygen vacancy", "series": "Oxygen vacancies in amorphous In–Ga–Zn oxide (In:Ga:Zn = 2:1:2), from site to site", "method": "Plane-wave PAW DFT in our DFT code, at the one k-point (¼, ¼, ¼) and at the film's own fixed lattice. r²SCAN found the structures, with the middle of a smooth cutoff at 330 eV in the searches and then at 540 eV. HSE06, DD-PBE0 and HISS are single points at those structures, at 510 eV. DD-PBE0 has 1/ε∞ = 0.265 of exact exchange, by the film's calculated ε∞, and HISS is a double range-separated hybrid. An even number of electrons was relaxed without spin, and then tested for a lower magnetic state in r²SCAN, but in the hybrids only at saddles with a narrow gap. \"HSE06, relaxed\" is no single point, but has each structure converged again in HSE06. At each charge DFT relaxed starting structures about the site, and for a full shell that stayed there a learned potential proposed more. The lowest form at the site was taken, which needn't be the lowest in the cell. Where hops were searched, it then settled, step by step, into any lower minimum that it reaches with its electrons kept, either over less than 0.2 eV or, if that minimum is no hop away, by a way no higher than its lowest hop. Values are for the settled form unless they say otherwise. A vacancy lies at that O site of the perfect film which is left over when all O are matched to those by the least movement, so it can move while trapped electrons stay on some of the same metals. An ionised one often settles at another site, and its main level then includes that move. Annealing, which wasn't done, would let an ionised one find lower sites and the glass close up further about it, and so raise its levels. A hop moves an O or H by over 1.5 Å to another site, or changes what an H is bonded to. It keeps any trapped electrons at every minimum and saddle on its way, and in r²SCAN has a barrier back of at least 0.15 eV. Its barrier is r²SCAN's highest saddle over the start, with no zero-point energy or correction for images. Where it has several, those within 0.1 eV of that one were tested too, and some lower ones, as where its prefactor is large. Its rate adds the waiting time over any of them that lengthens the wait by a quarter or more in some method. An untested one may still be the slowest. A rate is along that one way, and counts no time in any minimum but the start. A hop's end may fall further. A single hop may be undone, so these aren't the activation energies of diffusion. Climbing-image nudged elastic bands (NEBs) ran towards the likeliest neighbouring minima. A saddle was sought at each hump, and any that converged was relaxed down both sides, until saddles, or NEBs with no hump, joined the two ends, or a few rounds had run. The lowest hops found are given, with each sort of end in turn. Rates are from harmonic transition-state theory with quantum modes and no thermal expansion, times Skodje and Truhlar's tunnelling factor for a parabolic barrier. A prefactor is one saddle's rate divided by exp(−barrier/kT), so it includes the zero-point energy, which the barrier leaves out. Every method's rate has r²SCAN's prefactor, in which any other mode within 15 cm⁻¹ of zero counts as 15. The modes are the whole cell's, at the lower cutoff. Structures and charges are r²SCAN's. In, Ga and Zn count as bonded to O within 2.65, 2.35 and 2.5 Å, and to H within 2.45, 2.2 and 2.25. A bond to O is broken or made if it passes that by 0.15 Å on both sides. Coordinates are in Å from the O, the vacant site, the H or the middle of two H.", "film's_making": "The film is modelled by 7 cubic, periodic and stoichiometric cells of 161 atoms, with no surface and no hydrogen of their own. A learned potential cooled each from a melt, at 10 K/ps from 1,900 to 700 K, at no pressure. 1 more of this film's cells was dropped for beginning to crystallise. r²SCAN relaxed the cells to zero pressure, though a cube keeps a shear stress of about 1 GPa, and aged them: it put a vacancy (neutral, and +2) or a proton at each O, or a hydride beside each metal atom, relaxed, undid that and relaxed again, and kept any form that was over 0.04 eV lower with no O–O or metal–metal bond. A wider search can still find lower ones. A sputtered or ALD film isn't made so, and its structure may differ.", "known_errors": "At 34 sites r²SCAN's search was repeated with twice the effort and another seed. Of their 50 lowest barriers, 37 stayed within 0.05 eV. The rest moved by a median of 24%, and three several-fold, mostly as the defect began in another form. At the full cutoff and with opposite finite differences, 12 hops' r²SCAN prefactors moved by 0.08 of a decade (root mean square; 20%), but the harmonic approximation itself wasn't tested. Converged again in cells eight times as large, in r²SCAN at the lower cutoff, 61 barriers moved by 0.10 eV (root mean square; 12% of their mean), and most where the defect rearranges the film widely. Nine more had saddles whose filled level lay over r²SCAN's conduction edge or within 0.3 eV of it, and at least four of those ionised. Even with their electrons kept at the defect, the nine fell by 25% on average (17% in HSE06 at those structures), and two by over 75%. At the same structures, 31 r²SCAN barriers differed in VASP by 0.05 eV (root mean square; 6%). Against the RPA at the same structures, 36 barriers of defects with H were on average 12% lower in r²SCAN, and 7 to 8% in HSE06 and DD-PBE0, while HISS's scattered by 12%. For 24 of bare vacancies, the root mean square difference was 5% in HSE06 and DD-PBE0, 10% in r²SCAN and 14% in HISS. ", "lab_check": "We found no measured barrier or rate that is known to be this defect's, so these values are unchecked. Models of films' anneals and transistors' drift that were built on like calculations have missed their tests against measurements.", "cell": {"atoms": "In28 Ga14 Zn28 O91", "side_Å": 12.69, "film's_density_g/cm³": 6.03}, "site": "cell 7, site 71 (In2Ga), an O that was chosen at random, apart from its cell's others", "charges": [{"charge": "+2", "start": {"vacant_O_site_in_the_perfect_film": {"its_metals_(and_how_many_O_each_has)": "Ga at 1.90 Å (5 O), In at 2.04 Å (4 O), In at 2.11 Å (6 O)", "Bader_charge_e": -1.29, "electron's_potential_energy_over_the_mean_at_O_eV": 0.12}}, "search": "13 relaxations at neighbouring places, 30 NEBs and 33 saddles", "hops": [{"hop": "the vacancy moves", "saddles_on_the_way": 1, "film's_change": {"furthest_move": "O by 1.78 Å", "move_over_0.5_Å": "3 O", "bonds_broken": "1 In–O", "bonds_made": "2 In–O"}, "saddle": {"its_unstable_mode_moves_most": "O", "moving_O's_metals": "Ga at 1.78 Å (4 O), In at 2.03 Å (5 O)", "atoms_within_3.5_Å_of_the_moving_O_xyz": "O 0.00 0.00 0.00; Ga -0.87 -1.25 0.92; In 0.51 1.93 0.38; O 0.88 -0.11 -2.77; O -1.42 2.42 1.02; O -1.61 -0.46 2.48; In -2.44 1.66 -0.59; O 0.29 -2.44 1.87; O 0.41 -2.72 -1.54; O -1.98 -2.46 0.10; In 2.11 -1.41 2.03; O 2.35 2.27 -0.59; O -0.22 2.73 -1.90; Zn -0.50 1.23 -3.16", "imaginary_wavenumber_cm⁻¹": 153}, "end": {"metals_about_the_emptied_site": "InGaZn"}, "end_over_the_start_eV": {"r²SCAN": -0.33, "HSE06": -0.44, "DD-PBE0": -0.45, "HISS": -0.6, "HSE06, relaxed": -0.45}, "barrier_eV": {"r²SCAN": 0.35, "HSE06": 0.31, "DD-PBE0": 0.31, "HISS": 0.28, "HSE06, relaxed": 0.29}, "barrier's_range_across_methods": {"eV": 0.07, "percent_of_their_mean": 23}, "zero-point_change_eV": 0.01, "rates": {"100 °C": {"prefactor_THz": 4.1, "log10_of_the_rate_per_second": {"r²SCAN": 7.9, "HSE06": 8.4, "DD-PBE0": 8.4, "HISS": 8.8, "HSE06, relaxed": 8.7}, "range_in_decades": 0.9}, "250 °C": {"prefactor_THz": 4.5, "log10_of_the_rate_per_second": {"r²SCAN": 9.3, "HSE06": 9.6, "DD-PBE0": 9.6, "HISS": 10.0, "HSE06, relaxed": 9.9}, "range_in_decades": 0.7}, "400 °C": {"prefactor_THz": 4.7, "log10_of_the_rate_per_second": {"r²SCAN": 10.1, "HSE06": 10.3, "DD-PBE0": 10.3, "HISS": 10.6, "HSE06, relaxed": 10.5}, "range_in_decades": 0.5}}}, {"hop": "the vacancy moves", "saddles_on_the_way": 3, "film's_change": {"furthest_move": "O by 3.07 Å", "move_over_0.5_Å": "5 O, 3 In and 3 Zn", "bonds_broken": "4 In–O, 1 Ga–O and 2 Zn–O", "bonds_made": "5 In–O, 1 Ga–O and 2 Zn–O"}, "saddle": {"its_unstable_mode_moves_most": "O", "moving_O's_metals": "In at 2.04 Å (5 O), In at 2.06 Å (5 O)", "atoms_within_3.5_Å_of_the_moving_O_xyz": "O 0.00 0.00 0.00; In -0.64 0.98 -1.67; In 1.05 -1.68 0.56; Ga -1.96 -1.78 -0.69; O 0.27 -1.35 2.59; O -0.72 -2.91 0.17; Zn -2.61 1.06 1.06; O -2.04 -0.62 -2.15; O -2.72 -1.04 0.87; O -2.34 1.85 -0.71; In 0.35 0.77 2.96; O 1.27 1.68 -2.26; O 3.02 -1.29 0.11; O -1.63 1.23 2.70", "imaginary_wavenumber_cm⁻¹": 105}, "end": {"metals_about_the_emptied_site": "In3Ga"}, "end_over_the_start_eV": {"r²SCAN": 0.04, "HSE06": 0.17, "DD-PBE0": 0.18, "HISS": 0.25, "HSE06, relaxed": 0.22}, "barrier_eV": {"r²SCAN": 0.62, "HSE06": 0.77, "DD-PBE0": 0.79, "HISS": 0.92, "HSE06, relaxed": 0.82}, "barrier's_range_across_methods": {"eV": 0.3, "percent_of_their_mean": 38}, "zero-point_change_eV": -0.1, "other_saddles_that_slow_it": [{"over_r²SCAN's_highest_eV": {"r²SCAN": -0.11, "HSE06": -0.11, "DD-PBE0": -0.11, "HISS": -0.05}, "imaginary_wavenumber_cm⁻¹": 109, "zero-point_change_eV": -0.1, "prefactor_THz": {"100 °C": 1600.0, "250 °C": 1200.0, "400 °C": 1000.0}}], "rates": {"100 °C": {"prefactor_THz": 3400.0, "log10_of_the_rate_per_second": {"r²SCAN": 7.1, "HSE06": 5.1, "DD-PBE0": 4.8, "HISS": 3.0, "HSE06, relaxed": 4.4}, "range_in_decades": 4.1}, "250 °C": {"prefactor_THz": 2500.0, "log10_of_the_rate_per_second": {"r²SCAN": 9.4, "HSE06": 7.9, "DD-PBE0": 7.7, "HISS": 6.4, "HSE06, relaxed": 7.4}, "range_in_decades": 3.0}, "400 °C": {"prefactor_THz": 2200.0, "log10_of_the_rate_per_second": {"r²SCAN": 10.6, "HSE06": 9.4, "DD-PBE0": 9.3, "HISS": 8.2, "HSE06, relaxed": 9.1}, "range_in_decades": 2.4}}, "notes": ["Its prefactor is unusually large, as the modes are much softer at the saddle. The harmonic rate may be too high.", "Its rates count the other saddle given too, while the barrier and the prefactor beside them are those of r²SCAN's highest alone. A height over it is from single points at both saddles, as the search left them, with spin tested only at a narrow gap. Relaxed HSE06 takes HSE06's."]}, {"hop": "the vacancy moves", "saddles_on_the_way": 1, "film's_change": {"furthest_move": "O by 3.52 Å", "move_over_0.5_Å": "2 O, 1 Ga, 2 In and 2 Zn", "bonds_broken": "3 In–O, 1 Ga–O and 3 Zn–O", "bonds_made": "4 In–O, 1 Ga–O and 1 Zn–O"}, "saddle": {"its_unstable_mode_moves_most": "O", "moving_O's_metals": "Ga at 1.93 Å (5 O), In at 2.17 Å (6 O), In at 2.38 Å (5 O)", "atoms_within_3.5_Å_of_the_moving_O_xyz": "O 0.00 0.00 0.00; Ga 0.01 -1.13 -1.57; In 0.06 -1.42 1.64; In 1.00 1.74 -1.28; O 1.05 -2.34 -0.41; O -0.04 0.45 -2.57; Zn -1.13 2.39 0.75; O 2.05 -0.55 1.95; In 2.82 -1.22 0.06; O 0.01 2.11 2.24; O -0.76 2.88 -1.09; O -1.37 -2.26 -1.99; O 2.25 2.59 0.16; Zn -3.32 -0.07 1.11", "imaginary_wavenumber_cm⁻¹": 70}, "end": {"metals_about_the_emptied_site": "InGaZn2"}, "end_over_the_start_eV": {"r²SCAN": -0.1, "HSE06": 0.0, "DD-PBE0": 0.0, "HISS": 0.02, "HSE06, relaxed": 0.06}, "barrier_eV": {"r²SCAN": 0.99, "HSE06": 1.1, "DD-PBE0": 1.12, "HISS": 1.23, "HSE06, relaxed": 1.14}, "barrier's_range_across_methods": {"eV": 0.24, "percent_of_their_mean": 21}, "zero-point_change_eV": -0.03, "rates": {"100 °C": {"prefactor_THz": 23.0, "log10_of_the_rate_per_second": {"r²SCAN": 0.0, "HSE06": -1.5, "DD-PBE0": -1.7, "HISS": -3.3, "HSE06, relaxed": -2.1}, "range_in_decades": 3.2}, "250 °C": {"prefactor_THz": 21.0, "log10_of_the_rate_per_second": {"r²SCAN": 3.8, "HSE06": 2.7, "DD-PBE0": 2.6, "HISS": 1.5, "HSE06, relaxed": 2.3}, "range_in_decades": 2.3}, "400 °C": {"prefactor_THz": 20.0, "log10_of_the_rate_per_second": {"r²SCAN": 5.9, "HSE06": 5.1, "DD-PBE0": 4.9, "HISS": 4.1, "HSE06, relaxed": 4.8}, "range_in_decades": 1.8}}}]}, {"charge": "0", "start": {"vacant_O_site_in_the_perfect_film": {"its_metals_(and_how_many_O_each_has)": "Ga at 1.90 Å (5 O), In at 2.04 Å (4 O), In at 2.11 Å (6 O)", "Bader_charge_e": -1.29, "electron's_potential_energy_over_the_mean_at_O_eV": 0.12}, "trapped_electrons": {"of_the_highest_filled_level": "In with 4 O has 22% (and gains 0.68 e), In with 5 O has 14% (and gains 0.42 e)", "closest_of_those_metals": "In–In at 2.93 Å, against 3.75 in the perfect film"}}, "search": "14 relaxations at neighbouring places, 18 NEBs and 20 saddles", "ionising": "It can give electrons to the conduction band. In r²SCAN the lowest such way found has its top 0.41 eV over the start. That is only an upper bound, and has no rate, since the band lies well over its true edge at this k-point.", "hops": "None with a converged saddle and its electrons trapped all the way was found within about 3.5 eV, which doesn't show that there is none."}], "note_on_the_runs": "A run of rough relaxations has up to four, with the time of all and the steps of the longest.", "run_times": ["rough r²SCAN relaxations of a search, in our DFT code, 8 runs (160 atoms): 74 to 528 s each on 8 vCPUs (AMD EPYC).", "rough r²SCAN bands, with their saddles and descents, in our DFT code, 48 runs (160 atoms): 93 to 1,821 s each on 8 vCPUs (AMD EPYC, Intel Xeon).", "r²SCAN saddle search and single point, in our DFT code, 4 runs (160 atoms): 182 to 288 s each on 8 vCPUs (AMD EPYC).", "single points in HSE06, DD-PBE0, HISS, with the search for lower states, in our DFT code, 6 runs (160 atoms): 35 to 51 s each on one H200.", "HSE06 saddle search and single point, in our DFT code, 3 runs (160 atoms): 25 to 67 s each on one H200.", "r²SCAN relaxation and single point, in our DFT code, 3 runs (160 atoms): 140 to 179 s each on 8 vCPUs (AMD EPYC).", "HSE06 relaxation and single point, in our DFT code, 3 runs (160 atoms): 18 to 21 s each on one H200.", "the whole cell's rough r²SCAN force constants, by finite differences, in our DFT code, 4 runs (160 atoms): 147 to 172 s each on one H200.", "the whole cell's rough r²SCAN force constants, by finite differences, in our DFT code, 2 runs (160 atoms): 155 to 163 s each on one H100.", "single points in r²SCAN, HSE06, DD-PBE0, HISS, with the search for lower states, in our DFT code, 3 runs (160 atoms): 38 to 45 s each on one H100."]}